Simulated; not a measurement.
{"series": "Adsorption of SiPh(OMe)3 on TiN(111)", "what_changes": "how the surface is ended", "about": "These values are gathered from the members' own records, and the series may have further members that aren't given here. A pair of members is compared in the methods that have both. The methods disagree on it if two put it in opposite orders, each by more than any stated margin, and it's otherwise too close to tell if one is within that margin. Signs are counted likewise. A percentage is null where the mean size is within the margin. Agreement between methods doesn't show that they're right.", "quantities": [{"quantity": "adsorption energy, in eV", "methods_and_checks": ["Plane-wave PAW DFT, with one adsorbate in a periodic slab's cell. A learned potential proposed the poses, r²SCAN+rVV10 relaxed the best, and the other functionals took its lowest structure, which they relaxed again on metals and left as it was elsewhere, so another form may be lower in them. Each value is for the lowest structure found in which the adsorbate stays whole, counted from the clean slab and the free adsorbate, and is negative for binding. A member that reacted in every start, or in effect in its lowest structure, is missing. Reactions weren't searched for and no barrier was calculated, so a member with no remark on a lower product may be only metastable too. Members can also differ in their cell, as each one's coverage shows, and unlike surfaces in their slab's thickness and in how fully they're ended."], "members": [{"member": "TiN(111), with a full layer of NH in the places of the next N", "note": "0.7 per nm²; no bond to the surface; its class is unchecked against measurements", "r²SCAN+rVV10": -0.88, "rev-vdW-DF2": -0.77, "vdW-DF2": -0.81}, {"member": "TiN(111), with a full layer of O in the places of the next N", "note": "0.7 per nm²; O bonded to the surface's Ti at 2.16 Å, with 3 Ti–N bonds of the slab opened; its class is unchecked against measurements", "r²SCAN+rVV10": -1.6, "rev-vdW-DF2": -1.4, "vdW-DF2": -2.02}, {"member": "TiN(111), with a full layer of O in the places of the next N, and H on one O in three", "note": "0.6 per nm²; hydrogen-bonded; its class is unchecked against measurements", "r²SCAN+rVV10": -1.41, "rev-vdW-DF2": -1.25, "vdW-DF2": -1.19}], "agreement": {"margin": 0.05, "all methods": {"on_each_member's_sign": {"agree": 3, "disagree": 0}, "on_each_pair's_order": {"agree": 3, "disagree": 0}}, "rev-vdW-DF2 against r²SCAN+rVV10": {"on_each_member's_sign": {"agree": 3, "disagree": 0}, "on_each_pair's_order": {"agree": 3, "disagree": 0}, "mean_difference": 0.157, "mean_absolute_difference_as_percent_of_the_mean_size": 12.1, "mean_absolute_difference_in_changes_between_members_as_percent_of_their_mean_size": 12.5}, "vdW-DF2 against r²SCAN+rVV10": {"on_each_member's_sign": {"agree": 3, "disagree": 0}, "on_each_pair's_order": {"agree": 3, "disagree": 0}, "mean_difference": -0.0433, "mean_absolute_difference_as_percent_of_the_mean_size": 18.3, "mean_absolute_difference_in_changes_between_members_as_percent_of_their_mean_size": 88.9}}}]}